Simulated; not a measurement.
{"property": "local vibrational modes of a defect", "host": "β-Ga₂O₃", "formula": "Ga2O3", "defect": "Al on a site of Ga paired with an interstitial H", "symbol": "Al_Ga–H_i", "charge": "+1", "space_group_of_the_host": "C2/m", "series": ["Local modes of an interstitial H paired with another defect, in β-Ga₂O₃", "Local modes of Al_Ga–H_i in β-Ga₂O₃, by charge", "Local modes of Al_Ga–H_i(+1) across hosts"], "method": "Every value is calculated by DFT, and not measured, in the plane-wave PAW program VASP 6.6.1, and is in the meta-GGA r²SCAN unless it's under another method's name. The cell has 80 sites, on the lattice of r²SCAN in our DFT code, with one mean-value k-point, a cutoff of 500 eV and the PAW files Al, Ga_d_GW, H_GW and O_GW_new. Its charge has a uniform background, and its forces no correction for that. Each run began with a rough one in PBEsol, from neutral atoms, whose mismatch in charge can set off a BRMIX warning there. The form and spin that it starts from were the lowest at this charge in HSE06, in a search of many sites, shapes and spins in our DFT code, on an earlier build, in which this charge is stable for some Fermi levels. That leaves out states whose carrier spreads into the host's bands. Such a search misses a lower form in about 4% of cases. r²SCAN relaxed that start, and moved each light atom (H#1 and Al#2) by ±0.02 Å along three axes. The other force constants began as the perfect supercell's in r²SCAN, with guessed springs for new bonds. Those that a local mode needs were then calculated, by further moves along it, until at least 95% of it lay along calculated moves. That analysis is by our own code. To compare methods, the screened hybrid HSE06 and the GGAs PBEsol and RPBE were each set to relax the defect in that cell, and to move it there along the highest of those modes, up to three (only the highest of a degenerate set), allowing for a small change in their shape. All keep that one lattice. Each method's own would change its values. A stretch's anharmonic levels solve Schrödinger's equation on r²SCAN's curve along that mode alone. That leaves out its coupling to bends, rotation and the neighbours' own motion, which matters most for H between two atoms or in a strong hydrogen bond. There is no dispersion term, spin–orbit coupling, temperature or zero-point expansion of the lattice.", "lab_check": "For modes of H, r²SCAN passed a check against 43 measured lines, mostly stretches, in Si, Ge, III–V and II–VI compounds and oxides. Taking the anharmonic fundamental where one is given, it was 3.3% off on average and 12% at worst, and its changes between defects in one host were 15% off, with the right sign in all 61 that were over 3%. Ten of those stretches have only a harmonic value, which was 5% too high on average. With the same anharmonic shifts, HSE06 was about 4% off (mostly too high), PBEsol 6% (mostly too low) and RPBE 3%. For modes of heavier atoms, r²SCAN passed a check against 45 measured lines in semiconductors, with none in an oxide. It found no mode for one. Its harmonic values of the rest were 2.0% off on average and 9% at worst, and its changes between defects in one host were 8% off, with the right sign in 269 of the 270 that were over 3%. HSE06 was about 2% off, and PBEsol and RPBE 3 to 4% too low. Over both H and heavier atoms, 45 isotope shifts were 4.6% off. Most of the measured lines were read in abstracts, reviews and tables, and no mode in a gap of the host's bands was among them.", "known_error": "In 95 defects in oxides, nitrides and other crystals with wide gaps, a cell of about twice this size changed local modes by 0.5% on average and 2.6% at most, but for one that relaxed otherwise. A 2×2×2 k-mesh changed those of about 120 defects by 0.2% on average and 3% at most. Harder PAW files at 950 eV changed 115 defects' modes by 0.5% on average and 7% at most. Moving every atom changed three defects' by at most 0.2%. A mode near a band's edge can count as local in one cell and not in another, and one can be missed if it's weakly localised, above all in a gap, or if it lies mostly on a displaced neighbour. Under 1,000 cm⁻¹ HSE06's values, which come from its forces, are now and then rough. ", "definitions": "A local mode here lies outside the perfect crystal's phonon bands (over 1% above their top, or in a gap and 2.5% clear of them), and has at least 30% of its kinetic energy on the light atoms and their neighbours. The defect's other atoms may have modes of their own, which are given apart, and only where they were calculated and lie over 2% above the bands. The point group is that of the atoms within about 3 Å of the defect, to 0.05 Å. Modes that it makes degenerate are given as one, at their mean, since the cell's shape and its k-points can split them, and can lower the point group too. Wavenumbers are harmonic unless they're called anharmonic, and are for each element's commonest isotope. Whether a mode shows in infrared absorption or Raman scattering isn't calculated. A light atom's force constants and own wavenumbers are with every other atom held, along its three principal axes, and aren't lines of a spectrum. Its quartiles are those of the wavenumbers among which its kinetic energy along that axis is shared once all atoms move. Inside the host's bands these are rough, since they rest mostly on the perfect crystal's force constants, and are no sharp lines. A small v is a vacancy.", "structure_in_r²SCAN": {"shape": "One H lies between the sites, with 1 O at 0.97 Å. One Al lies on a 6-fold site of Ga, with 6 O at 1.88 to 1.98 Å. Those two atoms are 2.78 Å apart.", "point_group": "Cs", "atoms_Å": {"H#1": "0.000 0.000 0.000", "Al#2": "1.783 -0.017 -2.132", "O#3": "-0.960 -0.015 0.159", "O#4": "3.628 -0.014 -1.797", "O#5": "1.409 -1.439 -0.941", "O#6": "1.409 1.405 -0.937", "O#7": "-0.083 -0.015 -2.783", "O#8": "1.945 -1.472 -3.460", "O#9": "1.936 1.445 -3.459"}, "largest_force_left_eV/Å": 0.009}, "electrons_in_r²SCAN": {"net_spin_μB": 0, "least_gap_within_one_spin_at_the_k_point_eV": 3.95, "energies_of_other_net_spins_above_it_unrelaxed_eV": {"2 μB": 3.93}}, "top_of_the_host's_phonon_bands_in_r²SCAN": "809 cm⁻¹, from the force constants of a perfect cell of 170 sites. Those lack the long-range field of the longest longitudinal optical waves, which may lie higher, or in a gap. Without that field a gap among the optical bands can also close, and a mode in it then isn't listed.", "local_modes": [{"r²SCAN_wavenumber_cm⁻¹": 3609, "degeneracy": 1, "lies": "346% above the host's phonon bands", "motion": "It mainly stretches O#3–H#1.", "shares_of_its_kinetic_energy": {"H#1": 0.94, "O#3": 0.06}, "moves_for_a_longest_of_1": {"H#1": "0.99 0.01 -0.13", "O#3": "-0.06 0.00 0.01"}, "changes_of_bonds_with_those_moves": {"H#1–O#3": 1.06}, "isotopes_in_r²SCAN": [{"change": "D in place of H at H#1", "wavenumber_cm⁻¹": 2624, "shift_cm⁻¹": -984.8, "ratio_of_H's_to_D's": 1.375}, {"change": "¹⁸O in place of ¹⁶O at O#3", "wavenumber_cm⁻¹": 3597, "shift_cm⁻¹": -11.2}], "anharmonic_in_r²SCAN": {"fundamental_cm⁻¹": 3429, "change_from_the_harmonic_%": -5.0, "first_overtone_cm⁻¹": 6671, "fundamental_with_D_cm⁻¹": 2529, "ratio_of_H's_to_D's": 1.356, "change_in_O#3–H#1_in_Å_and_energy_in_eV": ["-0.253 2.897", "-0.126 0.497", "0.000 0.000", "0.126 0.271", "0.253 0.829", "0.379 1.443", "0.505 2.011"]}, "by_method_cm⁻¹": {"r²SCAN": 3609, "HSE06": 3698, "PBEsol": 3421, "RPBE": 3508}, "methods'_range_as_%_of_their_mean": 7.8}, {"r²SCAN_wavenumber_cm⁻¹": 1027, "degeneracy": 1, "lies": "27% above the host's phonon bands", "motion": "H#1 moves across its bond to O#3: a bend, or wag.", "shares_of_its_kinetic_energy": {"H#1": 0.93, "O#3": 0.05}, "moves_for_a_longest_of_1": {"H#1": "-0.15 -0.01 -0.99", "O#3": "-0.02 0.00 0.06"}, "isotopes_in_r²SCAN": [{"change": "D in place of H at H#1", "no_value": "It then mixes with other modes, or no longer counts as local."}, {"change": "¹⁸O in place of ¹⁶O at O#3", "wavenumber_cm⁻¹": 1024, "shift_cm⁻¹": -2.9}], "by_method_cm⁻¹": {"r²SCAN": 1027, "HSE06": 1030, "PBEsol": 1004, "RPBE": 1026}, "methods'_range_as_%_of_their_mean": 2.5}], "light_atoms_in_r²SCAN": [{"atom": "H#1", "neighbours_Å": {"O#3": 0.973}, "nearest_N_O_or_F_that_it_faces": "O#6, at 2.20 Å from it and 2.97 Å from O#3, with an angle of 135° at the H", "principal_axes": [{"axis": "-0.99 -0.01 0.12", "force_constant_eV/Å²": 45.6, "own_wavenumber_cm⁻¹": 3507, "quartiles_cm⁻¹": [3610, 3610, 3610]}, {"axis": "-0.12 -0.01 -0.99", "force_constant_eV/Å²": 3.69, "own_wavenumber_cm⁻¹": 997, "quartiles_cm⁻¹": [1030, 1030, 1030]}, {"axis": "-0.01 1.00 -0.01", "force_constant_eV/Å²": 1.21, "own_wavenumber_cm⁻¹": 572, "quartiles_cm⁻¹": [450, 620, 670]}], "harmonic_zero_point_energy_saved_by_D_meV": 89}, {"atom": "Al#2", "neighbours_Å": {"O#4": 1.875, "O#5": 1.892, "O#6": 1.895, "O#7": 1.976, "O#8": 1.977, "O#9": 1.98}, "principal_axes": [{"axis": "-0.02 -1.00 0.00", "force_constant_eV/Å²": 19.1, "own_wavenumber_cm⁻¹": 438, "quartiles_cm⁻¹": [340, 440, 500]}, {"axis": "0.93 -0.02 0.37", "force_constant_eV/Å²": 17.8, "own_wavenumber_cm⁻¹": 423, "quartiles_cm⁻¹": [350, 420, 470]}, {"axis": "-0.37 0.00 0.93", "force_constant_eV/Å²": 15.9, "own_wavenumber_cm⁻¹": 400, "quartiles_cm⁻¹": [280, 430, 430]}]}], "bonds_by_method_Å": {"H#1–O#3": {"r²SCAN": 0.973, "HSE06": 0.968, "PBEsol": 0.99, "RPBE": 0.98}, "H#1···O#6": {"r²SCAN": 2.2, "HSE06": 2.219, "PBEsol": 2.17, "RPBE": 2.132}, "mean from Al#2 to O#4, O#5 and O#6": {"r²SCAN": 1.888, "HSE06": 1.89, "PBEsol": 1.893, "RPBE": 1.889}}, "host_crystal": {"primitive_cell_Å": ["0.0000 3.0398 0.0000", "-1.3888 0.0000 5.6410", "6.1283 -1.5199 0.0022"], "supercell_matrices": {"80 sites": [[-1, 1, -1], [2, 0, -1], [-3, -1, -1]]}}, "run_times": ["r²SCAN relaxation, force constants and local modes, in VASP, in the small cell (81 atoms): 4,056 s on 16 vCPUs (AMD EPYC).", "HSE06 relaxation and displacements, in VASP, in the small cell (81 atoms): 2,207 s on 32 vCPUs (AMD EPYC).", "PBEsol relaxation and displacements, in VASP, in the small cell (81 atoms): 402 s on 16 vCPUs (AMD EPYC).", "RPBE relaxation and displacements, in VASP, in the small cell (81 atoms): 465 s on 16 vCPUs (AMD EPYC).", "r²SCAN single point at another spin, in VASP, in the small cell (81 atoms): 310 s on 16 vCPUs (Intel Xeon)."]}